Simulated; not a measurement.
{"property": "nucleation of a metal on a surface: a small cluster, flat against heaped", "metal": "Ag", "atoms": 6, "substrate": "graphene", "series": ["Ag clusters on graphene, by the number of atoms", "Clusters of 6 atoms on graphene, by the metal", "Clusters of 6 Ag atoms, by the substrate"], "slab": "It's one free-standing layer. Its cell has 50 atoms.", "method": "Plane-wave PAW DFT, with a dipole correction, a 4×4 k-mesh and 0.05 eV of Gaussian smearing, from which the energies are extrapolated to none. r²SCAN+rVV10 (cutoff 450 eV) chose the structures. PBEsol (420 eV) and rev-vdW-DF2 (420 eV) relaxed those again wherever they give a value, with no wider search. Each of these has its own lattice constant. In the DFT code each final energy had a search for lower electronic states with collinear spins, which doesn't try every magnetic order. There is no spin–orbit, zero-point or thermal term, and no vibrations were calculated. The free atom is in each method's lowest state, which needn't be the real atom's.", "search": "The learned potentials PET-MAD-S v1.6.0 and PET-OMat-S v1.0.0 (with D3) and a third one relaxed 490 random, grown and altered starts, and any that split or came within 4.3 Å of its periodic image was dropped. r²SCAN+rVV10 at 450 eV on a 2×2 k-mesh shifted off Γ began to relax 21 of their low structures, and went on with 8, of which 4 had the full settings. A potential also chose some of the relaxations' steps, but every structure here ends on DFT's own forces (at most 0.06 eV/Å, or 0.08 in the other relaxed methods).", "definitions": "A cluster is heaped if an atom sits on top of others, or stands over 1.2 Å above one and clearly further from the slab, so an upright one counts. Any other is called flat, and can be tilted, puckered or even three-dimensional. Either may be a saddle. One under which a bond of the slab has parted counts apart, as reacted. Reactions, alloying and defects weren't searched for. But for their difference, the energies are of the lower of flat and heaped, and a positive binding is a gain.", "known_errors": "This method missed our own marks against measurements. In r²SCAN+rVV10, dimers' binding on metals had a median error of 47% (0.09 eV; always guessing the measured median gives 34%), too strong in 6 of 14, with the right sign in 10 of 11 changes over 0.1 eV. Lone atoms' binding, nearly all on metals, had a median error of 26% (0.53 eV; always guessing the measured median gives 15%), too strong in 21 of 26, with the right sign in 48 of 62 changes over 0.1 eV. Whether the flat cluster of six is the lower gave the observed wetting in 50 of 59 pairs, and wrongly said 'wets' in 9 and 'does not wet' in 0, while guessing that metals alone are wetted gets 50. No nitride, silica or passivated face was among these. A search of twice the effort from another seed, on 25 random pairs of this sort, ended over 0.1 eV lower for 8 of 129 structures and as much higher for 1 (by at most 1.2 eV, or 11% of that one's binding against free atoms). It found 6 forms that the first hadn't, and missed 3. With a denser mesh (and a metal one layer thicker) or a wider sheet, the binding per atom of 12 clusters of four against free atoms moved by at most 0.09 eV (2%). Heaped less flat moved by at most 0.11 eV (10% of its mean size), but for one case whose new search missed the lowest heap, by 2.0 eV.", "doubts": ["Some of these results are doubtful; see the notes after them."], "energies_eV": {"heaped less flat, for the whole cluster (positive if flat is lower)": {"r²SCAN+rVV10": 0.12, "PBEsol": 0.14, "rev-vdW-DF2": 0.2}, "binding per atom, against lone adatoms": {"r²SCAN+rVV10": 1.48, "PBEsol": 1.59, "rev-vdW-DF2": 1.41}, "binding of the last atom, against a lone adatom": {"r²SCAN+rVV10": 2.36, "PBEsol": 2.37, "rev-vdW-DF2": 2.26}, "energy per atom over the bulk metal": {"r²SCAN+rVV10": 1.42, "PBEsol": 1.4, "rev-vdW-DF2": 1.18}, "binding per atom, against free atoms": {"r²SCAN+rVV10": 1.75, "PBEsol": 1.69, "rev-vdW-DF2": 1.59}, "binding against two clusters, of 4 and 2 atoms": {"r²SCAN+rVV10": 2.32, "PBEsol": 2.0, "rev-vdW-DF2": 2.01}, "binding against two clusters, of 3 and 3 atoms": {"r²SCAN+rVV10": 2.81, "PBEsol": 2.62, "rev-vdW-DF2": 2.86}}, "agreement_on_the_sign": {"heaped less flat, for the whole cluster (positive if flat is lower)": "all 3 methods agree", "binding per atom, against lone adatoms": "all 3 methods agree"}, "structures_in_r²SCAN+rVV10": {"surface_cell_ang": [[12.27, 0.0], [6.14, 10.63]], "flat": {"shape": "planar", "raised_atoms": 0, "distances_between_neighbours_ang": [2.65, 2.65, 2.65, 2.65, 2.65, 2.65, 2.75, 2.75, 2.75], "each_atom's_nearest_in_the_slab_ang": ["C 3.29", "C 3.29", "C 3.46", "C 3.45", "C 3.28", "C 3.45"], "heights_over_the_clean_slab's_highest_atom_but_H_ang": [3.15, 3.15, 3.31, 3.3, 3.15, 3.3], "largest_move_of_a_slab_atom_but_H_ang": 0.06, "bader_charge_e": 0.08, "atoms'_Hirshfeld_moments_muB": [0.0, 0.0, 0.0, 0.0, 0.0, 0.0], "moment_of_the_cell_muB": 0.0, "work_function_eV": 4.74, "binding_within_the_cluster_lifted_off_and_frozen_eV": 9.45, "binding_of_that_frozen_cluster_to_the_slab_eV": 1.08, "distance_to_its_periodic_image_ang": 7.6, "atoms_from_its_middle_ang": ["Ag 1.55 -2.64 -0.08", "Ag -3.06 -0.03 -0.08", "Ag -0.81 1.37 0.08", "Ag 1.59 0.01 0.08", "Ag 1.51 2.66 -0.08", "Ag -0.78 -1.38 0.08"], "nearest_slab_atoms_ang": ["C 1.23 3.51 -3.23", "C 2.45 -2.87 -3.23", "C -3.68 0.67 -3.23", "C -3.68 -0.75 -3.23", "C 2.45 2.80 -3.23", "C 1.23 -3.58 -3.23", "C 1.23 0.67 -3.29", "C -1.23 -0.74 -3.29", "C 0.00 -1.45 -3.29", "C 0.00 1.38 -3.29", "C -1.23 0.67 -3.29", "C 1.23 -0.74 -3.29", "C 2.45 -1.45 -3.26", "C 0.00 2.80 -3.26", "C -2.46 1.38 -3.26", "C -2.45 -1.45 -3.25", "C 0.00 -2.87 -3.25", "C 2.45 1.38 -3.26"]}, "heaped": {"shape": "three-dimensional", "raised_atoms": 1, "distances_between_neighbours_ang": [2.65, 2.65, 2.66, 2.66, 2.66, 2.78, 2.78, 2.78, 2.79, 2.79], "each_atom's_nearest_in_the_slab_ang": ["C 3.04, C 3.30, C 3.35, C 3.42", "C 4.49", "C 3.39", "C 3.06, C 3.30, C 3.36, C 3.47", "C 3.23", "C 3.17, C 3.30, C 3.41, C 3.62"], "heights_over_the_clean_slab's_highest_atom_but_H_ang": [3.01, 4.27, 3.13, 3.02, 3.1, 3.07], "largest_move_of_a_slab_atom_but_H_ang": 0.08, "bader_charge_e": 0.07, "atoms'_Hirshfeld_moments_muB": [0.0, 0.0, 0.0, 0.0, 0.0, 0.0], "moment_of_the_cell_muB": 0.0, "work_function_eV": 4.7, "binding_within_the_cluster_lifted_off_and_frozen_eV": 9.3, "binding_of_that_frozen_cluster_to_the_slab_eV": 1.11, "distance_to_its_periodic_image_ang": 7.8, "atoms_from_its_middle_ang": ["Ag -0.20 2.36 -0.26", "Ag 0.01 0.03 1.00", "Ag -1.23 -2.03 -0.14", "Ag 2.18 0.91 -0.25", "Ag 1.54 -1.80 -0.17", "Ag -2.31 0.54 -0.19"], "nearest_slab_atoms_ang": ["C -0.10 2.59 -3.29", "C 2.35 1.18 -3.29", "C -2.56 1.18 -3.29", "C 2.35 -1.66 -3.29", "C -1.33 0.47 -3.34", "C 1.12 0.47 -3.34", "C -0.10 1.18 -3.34", "C 1.13 -0.95 -3.34", "C -1.33 3.30 -3.27", "C 3.58 0.47 -3.26", "C -1.33 -0.95 -3.35", "C -3.78 0.47 -3.27", "C -0.10 -1.66 -3.35", "C 1.13 3.30 -3.27", "C 2.35 -3.08 -3.27", "C -2.56 -1.66 -3.30", "C 2.35 2.60 -3.27", "C -0.10 -3.07 -3.30"]}}, "lone_adatom": {"binding_against_the_free_atom_eV": {"r²SCAN+rVV10": 0.27, "PBEsol": 0.1, "rev-vdW-DF2": 0.18}, "in_r²SCAN+rVV10": {"each_atom's_nearest_in_the_slab_ang": ["C 2.76, C 3.09, C 3.12, C 3.13"], "heights_over_the_clean_slab's_highest_atom_but_H_ang": [2.77], "largest_move_of_a_slab_atom_but_H_ang": 0.02, "bader_charge_e": 0.02, "atoms'_Hirshfeld_moments_muB": [0.9], "moment_of_the_cell_muB": 1.0, "work_function_eV": 4.39}}, "free_atom's_unpaired_electrons": {"r²SCAN+rVV10": 1.0, "PBEsol": 1.0, "rev-vdW-DF2": 1.0}, "bulk_metal_cohesive_energy_eV": {"r²SCAN+rVV10": 3.17, "PBEsol": 3.09, "rev-vdW-DF2": 2.77}, "clean_slab_in_r²SCAN+rVV10": {"work_function_eV": 4.27}, "other_runs": "Those of the lone adatom, the clean slab and the other references are in this pair's record of two atoms, and each smaller cluster's in its own.", "notes_on_the_results": {"doubts": ["The program questioned the state or energy of the flat cluster of 5 in r²SCAN+rVV10 (unconfirmed_state) and the flat cluster of 5 in rev-vdW-DF2 (unconfirmed_state)."]}, "run_times": ["relaxations with a learned potential, and not DFT, 5 runs (56 atoms): 1 to 17 s each on one shared H100.", "search for a cluster's structures on the learned potential PET-MAD-S v1.6.0 (56 atoms): 335 s on 8 vCPUs (AMD EPYC).", "search for a cluster's structures on the learned potential PET-OMat-S v1.0.0 (56 atoms): 302 s on 8 vCPUs (AMD EPYC).", "r²SCAN+rVV10 points of a first look at a cluster, in the DFT code, 5 runs (56 atoms): 47 to 71 s each on 8 vCPUs (AMD EPYC).", "r²SCAN+rVV10 points of a first look at a cluster (first steps chosen on PET-OMat-S v1.0.0, corrected to them), in the DFT code, 9 runs (56 atoms): 54 to 73 s each on 8 vCPUs (AMD EPYC).", "r²SCAN+rVV10 points of a first look at a cluster (first steps chosen on PET-MAD-S v1.6.0, corrected to them), in the DFT code, 7 runs (56 atoms): 55 to 71 s each on 8 vCPUs (AMD EPYC).", "r²SCAN+rVV10 points that relax a cluster (first steps chosen on PET-OMat-S v1.0.0, corrected to them), in the DFT code, 3 runs (56 atoms): 30 to 45 s each on 8 vCPUs (AMD EPYC).", "r²SCAN+rVV10 points that relax a cluster (first steps chosen on PET-MAD-S v1.6.0, corrected to them), in the DFT code, 2 runs (56 atoms): 26 to 39 s each on 8 vCPUs (AMD EPYC).", "r²SCAN+rVV10 points that relax a cluster, in the DFT code (56 atoms): 17 s on 8 vCPUs (AMD EPYC).", "r²SCAN+rVV10 points that relax a cluster, with the search for lower states, in the DFT code, 2 runs (56 atoms): 140 to 153 s each on 16 vCPUs (AMD EPYC).", "r²SCAN+rVV10 points that relax a cluster, with the search for lower states (first steps chosen on PET-MAD-S v1.6.0, corrected to them), in the DFT code (56 atoms): 174 s on 16 vCPUs (AMD EPYC).", "r²SCAN+rVV10 points that relax a cluster, with the search for lower states (first steps chosen on PET-OMat-S v1.0.0, corrected to them), in the DFT code (56 atoms): 164 s on 16 vCPUs (AMD EPYC).", "PBEsol points that relax a cluster, with the search for lower states, in the DFT code, 2 runs (56 atoms): 87 to 95 s each on 16 vCPUs (AMD EPYC).", "rev-vdW-DF2 points that relax a cluster, with the search for lower states, in the DFT code, 2 runs (56 atoms): 81 to 109 s each on 16 vCPUs (AMD EPYC).", "r²SCAN+rVV10 single points of a cluster lifted off its slab, with the search for lower states, in the DFT code, 2 runs (6 atoms): 24 s each on 8 vCPUs (AMD EPYC)."]}